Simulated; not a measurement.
{"series": "Thermal ALD from Rh(EtCp)(chd) and O2 and then H2", "what_changes": "the film or its face", "about": "These values are gathered from the members' own records, and the series may have further members that aren't given here. A pair of members is compared in the methods that have both. The methods disagree on it if two put it in opposite orders, each by more than any stated margin, and it's otherwise too close to tell if one is within that margin. Signs are counted likewise. A percentage is null where the mean size is within the margin. Agreement between methods doesn't show that they're right.", "quantities": [{"quantity": "the lowest temperature at which the film grows, limited or not, in K", "methods_and_checks": ["Our own mean-field simulations of thermal ALD on one face of the film, every 25 °C from 50 to 650 °C, with rate constants from plane-wave DFT: rev-vdW-DF2's structures and vibrations, and each functional's single points. Doses are 10 Pa of the precursor for 2 s and 100 Pa of each co-reactant for 10 s. optB88-vdW is close kin to rev-vdW-DF2, and RPBE has no dispersion, which can give a molecule a false barrier to landing. The model has only the film's own surface and buries free carbon only where a quantity says so, so it can miss the decomposition that ends a real window. It assumes that by-products never return, so that an uphill cycle can run, that a dose of Si or B limits itself, and that just one layer of a compound film can react in a cycle, and mixes freely. It also assumes that H and a co-reactant's own species don't crowd the precursor's, though in DFT's layers they do. Many windows rest on that, so a note gives rev-vdW-DF2's value with shared crowding where it differs. Each cycle has its own list of steps, whose choice can change a carbon-bearing precursor's growth hundreds of times, and decide whether there is any. A full layer can jam, since a step's products need their whole size in it, which can give a false lack of growth. Growth can be very sensitive to those sizes: making one residue 7% smaller cut one cycle's a hundredfold, and giving fragments that differ only in H their own sizes, in place of one, moved some onsets by over 200 K, in several functionals alike. Growth counts as the film's where it's near its composition, the precursor doesn't go on depositing with its residues, and no one foreign solid stays favoured, with over one atom a nm² of its foreign elements on the face, through all the doses (in unlimited growth, the precursor's) of the last cycle, or of most of the last ones where they swing. One usually is after some dose, so a real film may be impure. Growth doesn't count as self-limited where a longer dose of the precursor, or of a co-reactant with Al or Zn, was found to raise the deposit steeply, to several layers. All four functionals put every checked deposition from a halide, a carbonyl or RuO4 too far uphill, by about half of its enthalpy's mean size, so a lack of growth, or etching, may be false even where they agree. This model missed our pass mark against published processes (70% of each outcome right, and temperatures within 50 K, better than guessing their median and 75% in order). So did an earlier version, whose cases guided its changes. It ran at its own doses, on flat faces, and is fitted to no case, but wasn't built blind to any. Growth counted, self-limited or not, at any temperature that the paper tried, unless one foreign solid stayed favoured. The figures are rev-vdW-DF2's. Its new cases are too few for a pass. Of 6 processes that grew the metal, it grew it in 3, but all of those are just old cases with one more dose. In 6 that grew an oxide or a nitride, it grew no metal, but nothing else either. For 7 precursors, its temperatures of decomposition were a mean 219 K from the published ones (42% of the absolute temperature; +162 K with its sign), or 120 K (23%; +40 K) if their carbon can become graphite, against 85 K for guessing their median. Many of the published ones are only upper bounds, and one is disputed. On the old cases, which are no test of the changes, it grew the metal in 19 of the 24 that did (RPBE in 4, and rev-vdW-DF2 in 2 if every adsorbate crowds every other), and wrongly in 3 of the 11 that didn't. It was off by 78 K (16%; +58 K) in 18 lowest reported temperatures of growth, against 47 K for guessing, and by 267 K (50%; +255 K) in 8 of decomposition, or 126 K (24%; +37 K) with graphite, against 86 K. Temperatures outside 50 to 650 °C count as those ends, and without graphite 9 of the 15 precursors didn't decompose below 650 °C. Most of the processes that grew the metal burn the ligands of Ru, Rh or Ir, and none confirms the model's growth from a chloride, or of a silicide or an aluminide. The model also missed our pass mark on published processes for Co, Cu, Ni, Pt, W and four nitrides, with no silicide or aluminide among them. They were listed beforehand, but the model was then changed after runs on closely related cycles, and a few weren't calculated. In rev-vdW-DF2 it grew the metal in 13 of 15 that did (7 if every adsorbate crowds every other, and 4 in RPBE), though two of those were only a Cu precursor's own decomposition. The count stayed at 13 until more of nitrogen's steps were added, which made it 14, but that came after these results had been seen, so the gain is no test. It grew the metal in just 2 of 12 more that had been set aside as poorer tests. It grew a conducting nitride in 2 of 10 that did, and only from 450 °C. Of 28 that gave an oxide, another nitride or nothing, it wrongly grew the conductor in 11 (4 with that crowding), and nothing in 14. With O₂ or O₃ as the only co-reactant, all 12 processes of Co, Cu, Ni and W really gave oxides, but it gave the metal in 7. It was off by a mean 122 K (23% of the absolute temperature; +89 K with its sign) in 11 lowest reported temperatures of growth, most of all on the nitrides, against 79 K for guessing their median. In 11 temperatures of decomposition, many only bounds and none on Cu or Ni, it was off by 264 K (51%; +264 K), or 135 K (26%; +84 K) with graphite, against 66 K. Those figures count as 650 °C the 2 that didn't grow below that, and the 7 that didn't decompose (1 with graphite)."], "members": [{"member": "Rh(100)", "note": "None up to 923 K in RPBE. With shared crowding, 323 K. At 275 °C rev-vdW-DF2 favours solid C after Rh(EtCp)(chd), by 0.74 eV an atom; and RhO2 after O2, by 0.46 eV an atom. The model keeps such atoms on top, for another dose to remove, so a real film may be less pure, or that solid. The precursor's carbon has no sink in the model's main runs, so any that stays shuts the face, and limits the growth by assumption. A lack of deposition by the precursor alone, or a window's upper end, is therefore no sign that it's stable. In the other limit, if its carbon can also become graphite with no barrier, which may be too easy, the precursor alone first goes on depositing at 275 °C in rev-vdW-DF2. Only bare C atoms and chains become graphite, so any other fragments can jam the face, and delay that by over 100 K. RhO2 leaves as fast as its vapour pressure in the model allows at 350 to 425 °C in RPBE. That rate is an upper bound, and the pressure can be several powers of ten off, so any etching, onset or end of growth there is unsure. At 200 °C in optB88-vdW the cycles don't settle, but swing, and their mean is given. Such swings need the model's uniform layer, and may not be real. Up to 400 °C the film is etched as RhO2 in only some functionals (375 to 400 °C in RPBE), so that may be their error. At 375 °C that gas's vapour pressure is about 1e-17 Pa in rev-vdW-DF2, 1e-23 Pa in r²SCAN+rVV10, 1e-18 Pa in optB88-vdW and 1e-5 Pa in RPBE. Near or below the simulated amounts of O*, DFT's layers rebuild the face or react, so their saturation is unsure, and a real face may go on reacting.", "rev-vdW-DF2": 423.0, "r²SCAN+rVV10": 473.0, "optB88-vdW": 423.0}, {"member": "Rh(111)", "note": "None up to 923 K in RPBE. With shared crowding, 423 K. At 275 °C rev-vdW-DF2 favours solid C after Rh(EtCp)(chd), by 0.62 eV an atom; and RhO2 after O2, by 0.39 eV an atom. The model keeps such atoms on top, for another dose to remove, so a real film may be less pure, or that solid. The precursor's carbon has no sink in the model's main runs, so any that stays shuts the face, and limits the growth by assumption. A lack of deposition by the precursor alone, or a window's upper end, is therefore no sign that it's stable. In the other limit, if its carbon can also become graphite with no barrier, which may be too easy, the precursor alone first goes on depositing at 325 °C in rev-vdW-DF2. Only bare C atoms and chains become graphite, so any other fragments can jam the face, and delay that by over 100 K. RhO2 leaves as fast as its vapour pressure in the model allows at 350 to 400 °C in RPBE. That rate is an upper bound, and the pressure can be several powers of ten off, so any etching, onset or end of growth there is unsure. Up to 400 °C the film is etched as RhO2 in only some functionals (375 to 400 °C in RPBE), so that may be their error. At 375 °C that gas's vapour pressure is about 1e-17 Pa in rev-vdW-DF2, 1e-23 Pa in r²SCAN+rVV10, 1e-18 Pa in optB88-vdW and 1e-5 Pa in RPBE.", "rev-vdW-DF2": 398.0, "r²SCAN+rVV10": 423.0, "optB88-vdW": 398.0}, {"member": "Rh(211)", "note": "With shared crowding, 523 K. The cycles already deposit from 323 K in RPBE (solid C), and only the favouring of that solid keeps this from counting. How much of it would form wasn't calculated. At 275 °C rev-vdW-DF2 favours solid C after Rh(EtCp)(chd), by 0.80 eV an atom; and RhO2 after O2, by 0.46 eV an atom. The model keeps such atoms on top, for another dose to remove, so a real film may be less pure, or that solid. At 100 to 175 °C in RPBE the deposit rises in step with the precursor's dose, though the precursor alone deposits almost nothing. That run has only the shared steps, and may crowd the precursor's own O, N or Si differently, so either result may be false. In the model all sites are alike, and each fragment and top has the best place that was found, so on this face every site can act as the step's edge, and the terraces have no paths of their own. As the precursor lands, a ligand already lets go of much of its hold on the metal, so its binding includes that, and its first barriers aren't those of the whole molecule. Whether a search finds such a form is partly chance, and can make similar precursors' binding differ by over 2 eV. The precursor's carbon has no sink in the model's main runs, so any that stays shuts the face, and limits the growth by assumption. A lack of deposition by the precursor alone, or a window's upper end, is therefore no sign that it's stable. In the other limit, if its carbon can also become graphite with no barrier, which may be too easy, the precursor alone first goes on depositing at 275 °C in rev-vdW-DF2. Only bare C atoms and chains become graphite, so any other fragments can jam the face, and delay that by over 100 K. RhO2 leaves as fast as its vapour pressure in the model allows at 350 to 425 °C in RPBE. That rate is an upper bound, and the pressure can be several powers of ten off, so any etching, onset or end of growth there is unsure. At 150 °C in rev-vdW-DF2; 175 °C in optB88-vdW; 50 °C in RPBE the cycles don't settle, but swing, and their mean is given. Such swings need the model's uniform layer, and may not be real. Up to 400 °C the film is etched as RhO2 in only some functionals (400 °C in RPBE), so that may be their error. At 400 °C that gas's vapour pressure is about 1e-16 Pa in rev-vdW-DF2, 1e-21 Pa in r²SCAN+rVV10, 1e-17 Pa in optB88-vdW and 1e-4 Pa in RPBE. Near or below the simulated amounts of O*, DFT's layers rebuild the face or react, so their saturation is unsure, and a real face may go on reacting.", "rev-vdW-DF2": 423.0, "r²SCAN+rVV10": 448.0, "optB88-vdW": 448.0, "RPBE": 373.0}], "agreement": {"margin": 25.0, "all methods but RPBE": {"on_each_member's_sign": {"agree": 3, "disagree": 0}, "on_each_pair's_order": {"agree": 0, "disagree": 0, "too_close_to_tell": 3}}, "all methods": {"on_each_member's_sign": {"agree": 3, "disagree": 0}, "on_each_pair's_order": {"agree": 0, "disagree": 0, "too_close_to_tell": 3}}, "r²SCAN+rVV10 against rev-vdW-DF2": {"on_each_member's_sign": {"agree": 3, "disagree": 0}, "on_each_pair's_order": {"agree": 0, "disagree": 0, "too_close_to_tell": 3}, "mean_difference": 33.3, "mean_absolute_difference_as_percent_of_the_mean_size": 8.0, "mean_absolute_difference_in_changes_between_members_as_percent_of_their_mean_size": null}, "optB88-vdW against rev-vdW-DF2": {"on_each_member's_sign": {"agree": 3, "disagree": 0}, "on_each_pair's_order": {"agree": 0, "disagree": 0, "too_close_to_tell": 3}, "mean_difference": 8.33, "mean_absolute_difference_as_percent_of_the_mean_size": 2.0, "mean_absolute_difference_in_changes_between_members_as_percent_of_their_mean_size": null}}}, {"quantity": "the lowest temperature at which one dose of the precursor by itself leaves a C atom a nm² in broken ligands, in K", "methods_and_checks": ["Our own mean-field simulations of thermal ALD on one face of the film, every 25 °C from 50 to 650 °C, with rate constants from plane-wave DFT: rev-vdW-DF2's structures and vibrations, and each functional's single points. Doses are 10 Pa of the precursor for 2 s and 100 Pa of each co-reactant for 10 s. optB88-vdW is close kin to rev-vdW-DF2, and RPBE has no dispersion, which can give a molecule a false barrier to landing. The model has only the film's own surface and buries free carbon only where a quantity says so, so it can miss the decomposition that ends a real window. It assumes that by-products never return, so that an uphill cycle can run, that a dose of Si or B limits itself, and that just one layer of a compound film can react in a cycle, and mixes freely. It also assumes that H and a co-reactant's own species don't crowd the precursor's, though in DFT's layers they do. Many windows rest on that, so a note gives rev-vdW-DF2's value with shared crowding where it differs. Each cycle has its own list of steps, whose choice can change a carbon-bearing precursor's growth hundreds of times, and decide whether there is any. A full layer can jam, since a step's products need their whole size in it, which can give a false lack of growth. Growth can be very sensitive to those sizes: making one residue 7% smaller cut one cycle's a hundredfold, and giving fragments that differ only in H their own sizes, in place of one, moved some onsets by over 200 K, in several functionals alike. Growth counts as the film's where it's near its composition, the precursor doesn't go on depositing with its residues, and no one foreign solid stays favoured, with over one atom a nm² of its foreign elements on the face, through all the doses (in unlimited growth, the precursor's) of the last cycle, or of most of the last ones where they swing. One usually is after some dose, so a real film may be impure. Growth doesn't count as self-limited where a longer dose of the precursor, or of a co-reactant with Al or Zn, was found to raise the deposit steeply, to several layers. All four functionals put every checked deposition from a halide, a carbonyl or RuO4 too far uphill, by about half of its enthalpy's mean size, so a lack of growth, or etching, may be false even where they agree. This model missed our pass mark against published processes (70% of each outcome right, and temperatures within 50 K, better than guessing their median and 75% in order). So did an earlier version, whose cases guided its changes. It ran at its own doses, on flat faces, and is fitted to no case, but wasn't built blind to any. Growth counted, self-limited or not, at any temperature that the paper tried, unless one foreign solid stayed favoured. The figures are rev-vdW-DF2's. Its new cases are too few for a pass. Of 6 processes that grew the metal, it grew it in 3, but all of those are just old cases with one more dose. In 6 that grew an oxide or a nitride, it grew no metal, but nothing else either. For 7 precursors, its temperatures of decomposition were a mean 219 K from the published ones (42% of the absolute temperature; +162 K with its sign), or 120 K (23%; +40 K) if their carbon can become graphite, against 85 K for guessing their median. Many of the published ones are only upper bounds, and one is disputed. On the old cases, which are no test of the changes, it grew the metal in 19 of the 24 that did (RPBE in 4, and rev-vdW-DF2 in 2 if every adsorbate crowds every other), and wrongly in 3 of the 11 that didn't. It was off by 78 K (16%; +58 K) in 18 lowest reported temperatures of growth, against 47 K for guessing, and by 267 K (50%; +255 K) in 8 of decomposition, or 126 K (24%; +37 K) with graphite, against 86 K. Temperatures outside 50 to 650 °C count as those ends, and without graphite 9 of the 15 precursors didn't decompose below 650 °C. Most of the processes that grew the metal burn the ligands of Ru, Rh or Ir, and none confirms the model's growth from a chloride, or of a silicide or an aluminide. The model also missed our pass mark on published processes for Co, Cu, Ni, Pt, W and four nitrides, with no silicide or aluminide among them. They were listed beforehand, but the model was then changed after runs on closely related cycles, and a few weren't calculated. In rev-vdW-DF2 it grew the metal in 13 of 15 that did (7 if every adsorbate crowds every other, and 4 in RPBE), though two of those were only a Cu precursor's own decomposition. The count stayed at 13 until more of nitrogen's steps were added, which made it 14, but that came after these results had been seen, so the gain is no test. It grew the metal in just 2 of 12 more that had been set aside as poorer tests. It grew a conducting nitride in 2 of 10 that did, and only from 450 °C. Of 28 that gave an oxide, another nitride or nothing, it wrongly grew the conductor in 11 (4 with that crowding), and nothing in 14. With O₂ or O₃ as the only co-reactant, all 12 processes of Co, Cu, Ni and W really gave oxides, but it gave the metal in 7. It was off by a mean 122 K (23% of the absolute temperature; +89 K with its sign) in 11 lowest reported temperatures of growth, most of all on the nitrides, against 79 K for guessing their median. In 11 temperatures of decomposition, many only bounds and none on Cu or Ni, it was off by 264 K (51%; +264 K), or 135 K (26%; +84 K) with graphite, against 66 K. Those figures count as 650 °C the 2 that didn't grow below that, and the 7 that didn't decompose (1 with graphite)."], "members": [{"member": "Rh(100)", "note": "None up to 923 K in RPBE. Perhaps lower in rev-vdW-DF2, r²SCAN+rVV10 and optB88-vdW. The precursor's carbon has no sink in the model's main runs, so any that stays shuts the face, and limits the growth by assumption. A lack of deposition by the precursor alone, or a window's upper end, is therefore no sign that it's stable. In the other limit, if its carbon can also become graphite with no barrier, which may be too easy, the precursor alone first goes on depositing at 275 °C in rev-vdW-DF2. Only bare C atoms and chains become graphite, so any other fragments can jam the face, and delay that by over 100 K.", "rev-vdW-DF2": 323.0, "r²SCAN+rVV10": 323.0, "optB88-vdW": 323.0}, {"member": "Rh(111)", "note": "None up to 923 K in RPBE. Perhaps lower in rev-vdW-DF2, r²SCAN+rVV10 and optB88-vdW. The precursor's carbon has no sink in the model's main runs, so any that stays shuts the face, and limits the growth by assumption. A lack of deposition by the precursor alone, or a window's upper end, is therefore no sign that it's stable. In the other limit, if its carbon can also become graphite with no barrier, which may be too easy, the precursor alone first goes on depositing at 325 °C in rev-vdW-DF2. Only bare C atoms and chains become graphite, so any other fragments can jam the face, and delay that by over 100 K.", "rev-vdW-DF2": 323.0, "r²SCAN+rVV10": 323.0, "optB88-vdW": 323.0}, {"member": "Rh(211)", "note": "Perhaps lower in rev-vdW-DF2, r²SCAN+rVV10, optB88-vdW and RPBE. At 100 to 175 °C in RPBE the deposit rises in step with the precursor's dose, though the precursor alone deposits almost nothing. That run has only the shared steps, and may crowd the precursor's own O, N or Si differently, so either result may be false. In the model all sites are alike, and each fragment and top has the best place that was found, so on this face every site can act as the step's edge, and the terraces have no paths of their own. As the precursor lands, a ligand already lets go of much of its hold on the metal, so its binding includes that, and its first barriers aren't those of the whole molecule. Whether a search finds such a form is partly chance, and can make similar precursors' binding differ by over 2 eV. The precursor's carbon has no sink in the model's main runs, so any that stays shuts the face, and limits the growth by assumption. A lack of deposition by the precursor alone, or a window's upper end, is therefore no sign that it's stable. In the other limit, if its carbon can also become graphite with no barrier, which may be too easy, the precursor alone first goes on depositing at 275 °C in rev-vdW-DF2. Only bare C atoms and chains become graphite, so any other fragments can jam the face, and delay that by over 100 K.", "rev-vdW-DF2": 323.0, "r²SCAN+rVV10": 323.0, "optB88-vdW": 323.0, "RPBE": 323.0}], "agreement": {"margin": 25.0, "all methods but RPBE": {"on_each_member's_sign": {"agree": 3, "disagree": 0}, "on_each_pair's_order": {"agree": 0, "disagree": 0, "too_close_to_tell": 3}}, "all methods": {"on_each_member's_sign": {"agree": 3, "disagree": 0}, "on_each_pair's_order": {"agree": 0, "disagree": 0, "too_close_to_tell": 3}}, "r²SCAN+rVV10 against rev-vdW-DF2": {"on_each_member's_sign": {"agree": 3, "disagree": 0}, "on_each_pair's_order": {"agree": 0, "disagree": 0, "too_close_to_tell": 3}, "mean_difference": 0.0, "mean_absolute_difference_as_percent_of_the_mean_size": 0.0, "mean_absolute_difference_in_changes_between_members_as_percent_of_their_mean_size": null}, "optB88-vdW against rev-vdW-DF2": {"on_each_member's_sign": {"agree": 3, "disagree": 0}, "on_each_pair's_order": {"agree": 0, "disagree": 0, "too_close_to_tell": 3}, "mean_difference": 0.0, "mean_absolute_difference_as_percent_of_the_mean_size": 0.0, "mean_absolute_difference_in_changes_between_members_as_percent_of_their_mean_size": null}}}, {"quantity": "the lowest temperature at which the precursor by itself goes on depositing if its carbon can also become graphite with no barrier, in K", "methods_and_checks": ["Our own mean-field simulations of thermal ALD on one face of the film, every 25 °C from 50 to 650 °C, with rate constants from plane-wave DFT: rev-vdW-DF2's structures and vibrations, and each functional's single points. Doses are 10 Pa of the precursor for 2 s and 100 Pa of each co-reactant for 10 s. optB88-vdW is close kin to rev-vdW-DF2, and RPBE has no dispersion, which can give a molecule a false barrier to landing. The model has only the film's own surface and buries free carbon only where a quantity says so, so it can miss the decomposition that ends a real window. It assumes that by-products never return, so that an uphill cycle can run, that a dose of Si or B limits itself, and that just one layer of a compound film can react in a cycle, and mixes freely. It also assumes that H and a co-reactant's own species don't crowd the precursor's, though in DFT's layers they do. Many windows rest on that, so a note gives rev-vdW-DF2's value with shared crowding where it differs. Each cycle has its own list of steps, whose choice can change a carbon-bearing precursor's growth hundreds of times, and decide whether there is any. A full layer can jam, since a step's products need their whole size in it, which can give a false lack of growth. Growth can be very sensitive to those sizes: making one residue 7% smaller cut one cycle's a hundredfold, and giving fragments that differ only in H their own sizes, in place of one, moved some onsets by over 200 K, in several functionals alike. Growth counts as the film's where it's near its composition, the precursor doesn't go on depositing with its residues, and no one foreign solid stays favoured, with over one atom a nm² of its foreign elements on the face, through all the doses (in unlimited growth, the precursor's) of the last cycle, or of most of the last ones where they swing. One usually is after some dose, so a real film may be impure. Growth doesn't count as self-limited where a longer dose of the precursor, or of a co-reactant with Al or Zn, was found to raise the deposit steeply, to several layers. All four functionals put every checked deposition from a halide, a carbonyl or RuO4 too far uphill, by about half of its enthalpy's mean size, so a lack of growth, or etching, may be false even where they agree. This model missed our pass mark against published processes (70% of each outcome right, and temperatures within 50 K, better than guessing their median and 75% in order). So did an earlier version, whose cases guided its changes. It ran at its own doses, on flat faces, and is fitted to no case, but wasn't built blind to any. Growth counted, self-limited or not, at any temperature that the paper tried, unless one foreign solid stayed favoured. The figures are rev-vdW-DF2's. Its new cases are too few for a pass. Of 6 processes that grew the metal, it grew it in 3, but all of those are just old cases with one more dose. In 6 that grew an oxide or a nitride, it grew no metal, but nothing else either. For 7 precursors, its temperatures of decomposition were a mean 219 K from the published ones (42% of the absolute temperature; +162 K with its sign), or 120 K (23%; +40 K) if their carbon can become graphite, against 85 K for guessing their median. Many of the published ones are only upper bounds, and one is disputed. On the old cases, which are no test of the changes, it grew the metal in 19 of the 24 that did (RPBE in 4, and rev-vdW-DF2 in 2 if every adsorbate crowds every other), and wrongly in 3 of the 11 that didn't. It was off by 78 K (16%; +58 K) in 18 lowest reported temperatures of growth, against 47 K for guessing, and by 267 K (50%; +255 K) in 8 of decomposition, or 126 K (24%; +37 K) with graphite, against 86 K. Temperatures outside 50 to 650 °C count as those ends, and without graphite 9 of the 15 precursors didn't decompose below 650 °C. Most of the processes that grew the metal burn the ligands of Ru, Rh or Ir, and none confirms the model's growth from a chloride, or of a silicide or an aluminide. The model also missed our pass mark on published processes for Co, Cu, Ni, Pt, W and four nitrides, with no silicide or aluminide among them. They were listed beforehand, but the model was then changed after runs on closely related cycles, and a few weren't calculated. In rev-vdW-DF2 it grew the metal in 13 of 15 that did (7 if every adsorbate crowds every other, and 4 in RPBE), though two of those were only a Cu precursor's own decomposition. The count stayed at 13 until more of nitrogen's steps were added, which made it 14, but that came after these results had been seen, so the gain is no test. It grew the metal in just 2 of 12 more that had been set aside as poorer tests. It grew a conducting nitride in 2 of 10 that did, and only from 450 °C. Of 28 that gave an oxide, another nitride or nothing, it wrongly grew the conductor in 11 (4 with that crowding), and nothing in 14. With O₂ or O₃ as the only co-reactant, all 12 processes of Co, Cu, Ni and W really gave oxides, but it gave the metal in 7. It was off by a mean 122 K (23% of the absolute temperature; +89 K with its sign) in 11 lowest reported temperatures of growth, most of all on the nitrides, against 79 K for guessing their median. In 11 temperatures of decomposition, many only bounds and none on Cu or Ni, it was off by 264 K (51%; +264 K), or 135 K (26%; +84 K) with graphite, against 66 K. Those figures count as 650 °C the 2 that didn't grow below that, and the 7 that didn't decompose (1 with graphite)."], "members": [{"member": "Rh(100)", "note": "No temperature can be given in RPBE. With shared crowding, 573 K. The precursor's carbon has no sink in the model's main runs, so any that stays shuts the face, and limits the growth by assumption. A lack of deposition by the precursor alone, or a window's upper end, is therefore no sign that it's stable. In the other limit, if its carbon can also become graphite with no barrier, which may be too easy, the precursor alone first goes on depositing at 275 °C in rev-vdW-DF2. Only bare C atoms and chains become graphite, so any other fragments can jam the face, and delay that by over 100 K.", "rev-vdW-DF2": 548.0, "r²SCAN+rVV10": 598.0, "optB88-vdW": 548.0}, {"member": "Rh(111)", "note": "No temperature can be given in RPBE. The precursor's carbon has no sink in the model's main runs, so any that stays shuts the face, and limits the growth by assumption. A lack of deposition by the precursor alone, or a window's upper end, is therefore no sign that it's stable. In the other limit, if its carbon can also become graphite with no barrier, which may be too easy, the precursor alone first goes on depositing at 325 °C in rev-vdW-DF2. Only bare C atoms and chains become graphite, so any other fragments can jam the face, and delay that by over 100 K.", "rev-vdW-DF2": 598.0, "r²SCAN+rVV10": 623.0, "optB88-vdW": 598.0}, {"member": "Rh(211)", "note": "Perhaps lower in RPBE. At 100 to 175 °C in RPBE the deposit rises in step with the precursor's dose, though the precursor alone deposits almost nothing. That run has only the shared steps, and may crowd the precursor's own O, N or Si differently, so either result may be false. In the model all sites are alike, and each fragment and top has the best place that was found, so on this face every site can act as the step's edge, and the terraces have no paths of their own. As the precursor lands, a ligand already lets go of much of its hold on the metal, so its binding includes that, and its first barriers aren't those of the whole molecule. Whether a search finds such a form is partly chance, and can make similar precursors' binding differ by over 2 eV. The precursor's carbon has no sink in the model's main runs, so any that stays shuts the face, and limits the growth by assumption. A lack of deposition by the precursor alone, or a window's upper end, is therefore no sign that it's stable. In the other limit, if its carbon can also become graphite with no barrier, which may be too easy, the precursor alone first goes on depositing at 275 °C in rev-vdW-DF2. Only bare C atoms and chains become graphite, so any other fragments can jam the face, and delay that by over 100 K.", "rev-vdW-DF2": 548.0, "r²SCAN+rVV10": 573.0, "optB88-vdW": 548.0, "RPBE": 323.0}], "agreement": {"margin": 25.0, "all methods but RPBE": {"on_each_member's_sign": {"agree": 3, "disagree": 0}, "on_each_pair's_order": {"agree": 1, "disagree": 0, "too_close_to_tell": 2}}, "all methods": {"on_each_member's_sign": {"agree": 3, "disagree": 0}, "on_each_pair's_order": {"agree": 1, "disagree": 0, "too_close_to_tell": 2}}, "r²SCAN+rVV10 against rev-vdW-DF2": {"on_each_member's_sign": {"agree": 3, "disagree": 0}, "on_each_pair's_order": {"agree": 1, "disagree": 0, "too_close_to_tell": 2}, "mean_difference": 33.3, "mean_absolute_difference_as_percent_of_the_mean_size": 5.9, "mean_absolute_difference_in_changes_between_members_as_percent_of_their_mean_size": 50.0}, "optB88-vdW against rev-vdW-DF2": {"on_each_member's_sign": {"agree": 3, "disagree": 0}, "on_each_pair's_order": {"agree": 2, "disagree": 0, "too_close_to_tell": 1}, "mean_difference": 0.0, "mean_absolute_difference_as_percent_of_the_mean_size": 0.0, "mean_absolute_difference_in_changes_between_members_as_percent_of_their_mean_size": 0.0}}}, {"quantity": "the width of the film's window of self-limited growth up to 400 °C, in K (25 for each temperature in it)", "methods_and_checks": ["Our own mean-field simulations of thermal ALD on one face of the film, every 25 °C from 50 to 650 °C, with rate constants from plane-wave DFT: rev-vdW-DF2's structures and vibrations, and each functional's single points. Doses are 10 Pa of the precursor for 2 s and 100 Pa of each co-reactant for 10 s. optB88-vdW is close kin to rev-vdW-DF2, and RPBE has no dispersion, which can give a molecule a false barrier to landing. The model has only the film's own surface and buries free carbon only where a quantity says so, so it can miss the decomposition that ends a real window. It assumes that by-products never return, so that an uphill cycle can run, that a dose of Si or B limits itself, and that just one layer of a compound film can react in a cycle, and mixes freely. It also assumes that H and a co-reactant's own species don't crowd the precursor's, though in DFT's layers they do. Many windows rest on that, so a note gives rev-vdW-DF2's value with shared crowding where it differs. Each cycle has its own list of steps, whose choice can change a carbon-bearing precursor's growth hundreds of times, and decide whether there is any. A full layer can jam, since a step's products need their whole size in it, which can give a false lack of growth. Growth can be very sensitive to those sizes: making one residue 7% smaller cut one cycle's a hundredfold, and giving fragments that differ only in H their own sizes, in place of one, moved some onsets by over 200 K, in several functionals alike. Growth counts as the film's where it's near its composition, the precursor doesn't go on depositing with its residues, and no one foreign solid stays favoured, with over one atom a nm² of its foreign elements on the face, through all the doses (in unlimited growth, the precursor's) of the last cycle, or of most of the last ones where they swing. One usually is after some dose, so a real film may be impure. Growth doesn't count as self-limited where a longer dose of the precursor, or of a co-reactant with Al or Zn, was found to raise the deposit steeply, to several layers. All four functionals put every checked deposition from a halide, a carbonyl or RuO4 too far uphill, by about half of its enthalpy's mean size, so a lack of growth, or etching, may be false even where they agree. This model missed our pass mark against published processes (70% of each outcome right, and temperatures within 50 K, better than guessing their median and 75% in order). So did an earlier version, whose cases guided its changes. It ran at its own doses, on flat faces, and is fitted to no case, but wasn't built blind to any. Growth counted, self-limited or not, at any temperature that the paper tried, unless one foreign solid stayed favoured. The figures are rev-vdW-DF2's. Its new cases are too few for a pass. Of 6 processes that grew the metal, it grew it in 3, but all of those are just old cases with one more dose. In 6 that grew an oxide or a nitride, it grew no metal, but nothing else either. For 7 precursors, its temperatures of decomposition were a mean 219 K from the published ones (42% of the absolute temperature; +162 K with its sign), or 120 K (23%; +40 K) if their carbon can become graphite, against 85 K for guessing their median. Many of the published ones are only upper bounds, and one is disputed. On the old cases, which are no test of the changes, it grew the metal in 19 of the 24 that did (RPBE in 4, and rev-vdW-DF2 in 2 if every adsorbate crowds every other), and wrongly in 3 of the 11 that didn't. It was off by 78 K (16%; +58 K) in 18 lowest reported temperatures of growth, against 47 K for guessing, and by 267 K (50%; +255 K) in 8 of decomposition, or 126 K (24%; +37 K) with graphite, against 86 K. Temperatures outside 50 to 650 °C count as those ends, and without graphite 9 of the 15 precursors didn't decompose below 650 °C. Most of the processes that grew the metal burn the ligands of Ru, Rh or Ir, and none confirms the model's growth from a chloride, or of a silicide or an aluminide. The model also missed our pass mark on published processes for Co, Cu, Ni, Pt, W and four nitrides, with no silicide or aluminide among them. They were listed beforehand, but the model was then changed after runs on closely related cycles, and a few weren't calculated. In rev-vdW-DF2 it grew the metal in 13 of 15 that did (7 if every adsorbate crowds every other, and 4 in RPBE), though two of those were only a Cu precursor's own decomposition. The count stayed at 13 until more of nitrogen's steps were added, which made it 14, but that came after these results had been seen, so the gain is no test. It grew the metal in just 2 of 12 more that had been set aside as poorer tests. It grew a conducting nitride in 2 of 10 that did, and only from 450 °C. Of 28 that gave an oxide, another nitride or nothing, it wrongly grew the conductor in 11 (4 with that crowding), and nothing in 14. With O₂ or O₃ as the only co-reactant, all 12 processes of Co, Cu, Ni and W really gave oxides, but it gave the metal in 7. It was off by a mean 122 K (23% of the absolute temperature; +89 K with its sign) in 11 lowest reported temperatures of growth, most of all on the nitrides, against 79 K for guessing their median. In 11 temperatures of decomposition, many only bounds and none on Cu or Ni, it was off by 264 K (51%; +264 K), or 135 K (26%; +84 K) with graphite, against 66 K. Those figures count as 650 °C the 2 that didn't grow below that, and the 7 that didn't decompose (1 with graphite)."], "members": [{"member": "Rh(100)", "note": "The precursor's own deposition leaves 125 K of rev-vdW-DF2's window if its carbon can also become graphite with no barrier. At 275 °C rev-vdW-DF2 favours solid C after Rh(EtCp)(chd), by 0.74 eV an atom; and RhO2 after O2, by 0.46 eV an atom. The model keeps such atoms on top, for another dose to remove, so a real film may be less pure, or that solid. The precursor's carbon has no sink in the model's main runs, so any that stays shuts the face, and limits the growth by assumption. A lack of deposition by the precursor alone, or a window's upper end, is therefore no sign that it's stable. In the other limit, if its carbon can also become graphite with no barrier, which may be too easy, the precursor alone first goes on depositing at 275 °C in rev-vdW-DF2. Only bare C atoms and chains become graphite, so any other fragments can jam the face, and delay that by over 100 K. RhO2 leaves as fast as its vapour pressure in the model allows at 350 to 425 °C in RPBE. That rate is an upper bound, and the pressure can be several powers of ten off, so any etching, onset or end of growth there is unsure. At 200 °C in optB88-vdW the cycles don't settle, but swing, and their mean is given. Such swings need the model's uniform layer, and may not be real. Up to 400 °C the film is etched as RhO2 in only some functionals (375 to 400 °C in RPBE), so that may be their error. At 375 °C that gas's vapour pressure is about 1e-17 Pa in rev-vdW-DF2, 1e-23 Pa in r²SCAN+rVV10, 1e-18 Pa in optB88-vdW and 1e-5 Pa in RPBE. Near or below the simulated amounts of O*, DFT's layers rebuild the face or react, so their saturation is unsure, and a real face may go on reacting.", "rev-vdW-DF2": 275.0, "r²SCAN+rVV10": 225.0, "optB88-vdW": 275.0, "RPBE": 0.0}, {"member": "Rh(111)", "note": "With shared crowding, 150 K. The precursor's own deposition leaves 200 K of rev-vdW-DF2's window if its carbon can also become graphite with no barrier. At 275 °C rev-vdW-DF2 favours solid C after Rh(EtCp)(chd), by 0.62 eV an atom; and RhO2 after O2, by 0.39 eV an atom. The model keeps such atoms on top, for another dose to remove, so a real film may be less pure, or that solid. The precursor's carbon has no sink in the model's main runs, so any that stays shuts the face, and limits the growth by assumption. A lack of deposition by the precursor alone, or a window's upper end, is therefore no sign that it's stable. In the other limit, if its carbon can also become graphite with no barrier, which may be too easy, the precursor alone first goes on depositing at 325 °C in rev-vdW-DF2. Only bare C atoms and chains become graphite, so any other fragments can jam the face, and delay that by over 100 K. RhO2 leaves as fast as its vapour pressure in the model allows at 350 to 400 °C in RPBE. That rate is an upper bound, and the pressure can be several powers of ten off, so any etching, onset or end of growth there is unsure. Up to 400 °C the film is etched as RhO2 in only some functionals (375 to 400 °C in RPBE), so that may be their error. At 375 °C that gas's vapour pressure is about 1e-17 Pa in rev-vdW-DF2, 1e-23 Pa in r²SCAN+rVV10, 1e-18 Pa in optB88-vdW and 1e-5 Pa in RPBE.", "rev-vdW-DF2": 300.0, "r²SCAN+rVV10": 275.0, "optB88-vdW": 300.0, "RPBE": 0.0}, {"member": "Rh(211)", "note": "With shared crowding, 175 K. The precursor's own deposition leaves 125 K of rev-vdW-DF2's window if its carbon can also become graphite with no barrier. At 275 °C rev-vdW-DF2 favours solid C after Rh(EtCp)(chd), by 0.80 eV an atom; and RhO2 after O2, by 0.46 eV an atom. The model keeps such atoms on top, for another dose to remove, so a real film may be less pure, or that solid. At 100 to 175 °C in RPBE the deposit rises in step with the precursor's dose, though the precursor alone deposits almost nothing. That run has only the shared steps, and may crowd the precursor's own O, N or Si differently, so either result may be false. In the model all sites are alike, and each fragment and top has the best place that was found, so on this face every site can act as the step's edge, and the terraces have no paths of their own. As the precursor lands, a ligand already lets go of much of its hold on the metal, so its binding includes that, and its first barriers aren't those of the whole molecule. Whether a search finds such a form is partly chance, and can make similar precursors' binding differ by over 2 eV. The precursor's carbon has no sink in the model's main runs, so any that stays shuts the face, and limits the growth by assumption. A lack of deposition by the precursor alone, or a window's upper end, is therefore no sign that it's stable. In the other limit, if its carbon can also become graphite with no barrier, which may be too easy, the precursor alone first goes on depositing at 275 °C in rev-vdW-DF2. Only bare C atoms and chains become graphite, so any other fragments can jam the face, and delay that by over 100 K. RhO2 leaves as fast as its vapour pressure in the model allows at 350 to 425 °C in RPBE. That rate is an upper bound, and the pressure can be several powers of ten off, so any etching, onset or end of growth there is unsure. At 150 °C in rev-vdW-DF2; 175 °C in optB88-vdW; 50 °C in RPBE the cycles don't settle, but swing, and their mean is given. Such swings need the model's uniform layer, and may not be real. Up to 400 °C the film is etched as RhO2 in only some functionals (400 °C in RPBE), so that may be their error. At 400 °C that gas's vapour pressure is about 1e-16 Pa in rev-vdW-DF2, 1e-21 Pa in r²SCAN+rVV10, 1e-17 Pa in optB88-vdW and 1e-4 Pa in RPBE. Near or below the simulated amounts of O*, DFT's layers rebuild the face or react, so their saturation is unsure, and a real face may go on reacting.", "rev-vdW-DF2": 275.0, "r²SCAN+rVV10": 250.0, "optB88-vdW": 250.0, "RPBE": 0.0}], "agreement": {"margin": 25.0, "all methods but RPBE": {"on_each_member's_sign": {"agree": 3, "disagree": 0}, "on_each_pair's_order": {"agree": 0, "disagree": 0, "too_close_to_tell": 3}}, "all methods": {"on_each_member's_sign": {"agree": 0, "disagree": 0, "too_close_to_tell": 3}, "on_each_pair's_order": {"agree": 0, "disagree": 0, "too_close_to_tell": 3}}, "r²SCAN+rVV10 against rev-vdW-DF2": {"on_each_member's_sign": {"agree": 3, "disagree": 0}, "on_each_pair's_order": {"agree": 0, "disagree": 0, "too_close_to_tell": 3}, "mean_difference": -33.3, "mean_absolute_difference_as_percent_of_the_mean_size": 11.8, "mean_absolute_difference_in_changes_between_members_as_percent_of_their_mean_size": null}, "optB88-vdW against rev-vdW-DF2": {"on_each_member's_sign": {"agree": 3, "disagree": 0}, "on_each_pair's_order": {"agree": 0, "disagree": 0, "too_close_to_tell": 3}, "mean_difference": -8.33, "mean_absolute_difference_as_percent_of_the_mean_size": 2.9, "mean_absolute_difference_in_changes_between_members_as_percent_of_their_mean_size": null}, "RPBE against rev-vdW-DF2": {"on_each_member's_sign": {"agree": 0, "disagree": 0, "too_close_to_tell": 3}, "on_each_pair's_order": {"agree": 0, "disagree": 0, "too_close_to_tell": 3}, "mean_difference": -283.0, "mean_absolute_difference_as_percent_of_the_mean_size": 100.0, "mean_absolute_difference_in_changes_between_members_as_percent_of_their_mean_size": null}}}]}